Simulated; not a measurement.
{"series": "Diffusion of C in place of Si, with one Si vacancy, along interfaces of CoSi2 (fluorite)", "what_changes": "the liner or cap", "about": "These values are gathered from the members' own records, and the series may have further members that aren't given here. A pair of members is compared in the methods that have both. The methods disagree on it if two put it in opposite orders, each by more than any stated margin, and it's otherwise too close to tell if one is within that margin. Signs are counted likewise. A percentage is null where the mean size is within the margin. Agreement between methods doesn't show that they're right.", "quantities": [{"quantity": "migration barrier in the easiest direction, in eV", "methods_and_checks": ["r²SCAN forms and saddles in the DFT code, from a learned potential's search, with the other methods as single points on those structures, scaled to their own lattices. They're at 0 K, with one defect in a small periodic cell. Each migration barrier counts from the lowest state in its own cell, so an interface that binds the mover can have a higher one than the crystal and still carry more. A migration barrier leaves out the cost of forming the defect. Antisites weren't sought beside a guest, while one of the host's own defects stands for any small group that was found with that atom less or more. Guests weren't tried inside the liner or cap. This sort missed its lab check, of activation energies along wires' interfaces. Differences between liners or caps were off by 0.39 eV, or 128% of their measured size. Real liners and caps are often amorphous, and ours are crystals. "], "members": [{"member": "coincidence interface of Si-terminated CoSi2(111) with Si-terminated 3C-SiC(111)", "note": "For C in place of Si, with one Si vacancy, at the interface: in this narrow cell it can travel through its periodic image, by a closed row of displaced atoms or by leaving a part of itself behind, which is no lone defect's route. Such forms, and the hops whose proposed paths do so, were set aside. For C in place of Si, with one Si vacancy, at the interface: its route along [-101] passes a form with an atom on another element's site, and such routes weren't sought systematically.", "r²SCAN": 2.31, "PBEsol": 2.09, "RPBE": 2.01}, {"member": "coincidence interface of Si-terminated CoSi2(111) with Ta-terminated WC-type TaN(0001)", "note": "For C in place of Si, with one Si vacancy, at the interface: at its highest point in either direction the two sides have sheared by 0.4 Å, which one defect couldn't do to a wide interface, so that barrier may depend on the cell's width. For C in place of Si, with one Si vacancy, at the interface: its route along [-101] passes a form with an atom on another element's site, and such routes weren't sought systematically.", "r²SCAN": 2.51, "PBEsol": 2.1, "RPBE": 1.97}, {"member": "coincidence interface of Si-terminated CoSi2(111) with β-Si3N4(0001)", "note": "For C in place of Si, with one Si vacancy, at the interface: in this narrow cell it can travel through its periodic image, by a closed row of displaced atoms or by leaving a part of itself behind, which is no lone defect's route. Such forms, and the hops whose proposed paths do so, were set aside. For C in place of Si, with one Si vacancy, at the interface: its route along [-101] passes a form with an atom on another element's site, and such routes weren't sought systematically. This cell is only 7.5 Å wide, so its energies depend on the coverage. ", "r²SCAN": 1.85, "PBEsol": 1.65, "RPBE": 1.57}], "agreement": {"margin": 0.05, "all methods": {"on_each_member's_sign": {"agree": 3, "disagree": 0}, "on_each_pair's_order": {"agree": 2, "disagree": 0, "too_close_to_tell": 1}}, "PBEsol against r²SCAN": {"on_each_member's_sign": {"agree": 3, "disagree": 0}, "on_each_pair's_order": {"agree": 2, "disagree": 0, "too_close_to_tell": 1}, "mean_difference": -0.277, "mean_absolute_difference_as_percent_of_the_mean_size": 12.4, "mean_absolute_difference_in_changes_between_members_as_percent_of_their_mean_size": 31.8}, "RPBE against r²SCAN": {"on_each_member's_sign": {"agree": 3, "disagree": 0}, "on_each_pair's_order": {"agree": 2, "disagree": 0, "too_close_to_tell": 1}, "mean_difference": -0.373, "mean_absolute_difference_as_percent_of_the_mean_size": 16.8, "mean_absolute_difference_in_changes_between_members_as_percent_of_their_mean_size": 39.4}}}, {"quantity": "segregation energy of the lowest state, in eV (negative where it's bound)", "methods_and_checks": [{"for": ["coincidence interface of Si-terminated CoSi2(111) with Si-terminated 3C-SiC(111)", "coincidence interface of Si-terminated CoSi2(111) with Ta-terminated WC-type TaN(0001)"], "about": "r²SCAN forms and saddles in the DFT code, from a learned potential's search, with the other methods as single points on those structures, scaled to their own lattices. They're at 0 K, with one defect in a small periodic cell. Each migration barrier counts from the lowest state in its own cell, so an interface that binds the mover can have a higher one than the crystal and still carry more. A migration barrier leaves out the cost of forming the defect. Antisites weren't sought beside a guest, while one of the host's own defects stands for any small group that was found with that atom less or more. Guests weren't tried inside the liner or cap. This sort missed its lab check, of activation energies along wires' interfaces. Differences between liners or caps were off by 0.39 eV, or 128% of their measured size. Real liners and caps are often amorphous, and ours are crystals. The perfect crystal's energy, from which a segregation energy counts, is corrected to a cell of 324 sites, by r²SCAN's change there, in every method. "}, {"for": ["coincidence interface of Si-terminated CoSi2(111) with β-Si3N4(0001)"], "about": "r²SCAN forms and saddles in the DFT code, from a learned potential's search, with the other methods as single points on those structures, scaled to their own lattices. They're at 0 K, with one defect in a small periodic cell. Each migration barrier counts from the lowest state in its own cell, so an interface that binds the mover can have a higher one than the crystal and still carry more. A migration barrier leaves out the cost of forming the defect. Antisites weren't sought beside a guest, while one of the host's own defects stands for any small group that was found with that atom less or more. Guests weren't tried inside the liner or cap. This sort missed its lab check, of activation energies along wires' interfaces. Differences between liners or caps were off by 0.39 eV, or 128% of their measured size. Real liners and caps are often amorphous, and ours are crystals. "}], "members": [{"member": "coincidence interface of Si-terminated CoSi2(111) with Si-terminated 3C-SiC(111)", "note": "For C in place of Si, with one Si vacancy, at the interface: in this narrow cell it can travel through its periodic image, by a closed row of displaced atoms or by leaving a part of itself behind, which is no lone defect's route. Such forms, and the hops whose proposed paths do so, were set aside. For C in place of Si, with one Si vacancy, at the interface: its route along [-101] passes a form with an atom on another element's site, and such routes weren't sought systematically.", "r²SCAN": -1.72, "PBEsol": -1.53, "RPBE": -1.39}, {"member": "coincidence interface of Si-terminated CoSi2(111) with Ta-terminated WC-type TaN(0001)", "note": "For C in place of Si, with one Si vacancy, at the interface: at its highest point in either direction the two sides have sheared by 0.4 Å, which one defect couldn't do to a wide interface, so that barrier may depend on the cell's width. For C in place of Si, with one Si vacancy, at the interface: its route along [-101] passes a form with an atom on another element's site, and such routes weren't sought systematically.", "r²SCAN": -2.74, "PBEsol": -2.61, "RPBE": -2.3}, {"member": "coincidence interface of Si-terminated CoSi2(111) with β-Si3N4(0001)", "note": "For C in place of Si, with one Si vacancy, at the interface: in this narrow cell it can travel through its periodic image, by a closed row of displaced atoms or by leaving a part of itself behind, which is no lone defect's route. Such forms, and the hops whose proposed paths do so, were set aside. For C in place of Si, with one Si vacancy, at the interface: its route along [-101] passes a form with an atom on another element's site, and such routes weren't sought systematically. This cell is only 7.5 Å wide, so its energies depend on the coverage. ", "r²SCAN": -1.19, "PBEsol": -1.08, "RPBE": -0.99}], "agreement": {"margin": 0.05, "all methods": {"on_each_member's_sign": {"agree": 3, "disagree": 0}, "on_each_pair's_order": {"agree": 3, "disagree": 0}}, "PBEsol against r²SCAN": {"on_each_member's_sign": {"agree": 3, "disagree": 0}, "on_each_pair's_order": {"agree": 3, "disagree": 0}, "mean_difference": 0.143, "mean_absolute_difference_as_percent_of_the_mean_size": 7.6, "mean_absolute_difference_in_changes_between_members_as_percent_of_their_mean_size": 5.2}, "RPBE against r²SCAN": {"on_each_member's_sign": {"agree": 3, "disagree": 0}, "on_each_pair's_order": {"agree": 3, "disagree": 0}, "mean_difference": 0.323, "mean_absolute_difference_as_percent_of_the_mean_size": 17.2, "mean_absolute_difference_in_changes_between_members_as_percent_of_their_mean_size": 15.5}}}, {"quantity": "migration barrier in the easiest direction less the perfect crystal's, in eV", "methods_and_checks": ["r²SCAN forms and saddles in the DFT code, from a learned potential's search, with the other methods as single points on those structures, scaled to their own lattices. They're at 0 K, with one defect in a small periodic cell. Each migration barrier counts from the lowest state in its own cell, so an interface that binds the mover can have a higher one than the crystal and still carry more. A migration barrier leaves out the cost of forming the defect. Antisites weren't sought beside a guest, while one of the host's own defects stands for any small group that was found with that atom less or more. Guests weren't tried inside the liner or cap. This sort missed its lab check, of activation energies along wires' interfaces. Differences between liners or caps were off by 0.39 eV, or 128% of their measured size. Real liners and caps are often amorphous, and ours are crystals. "], "members": [{"member": "coincidence interface of Si-terminated CoSi2(111) with Si-terminated 3C-SiC(111)", "note": "For C in place of Si, with one Si vacancy, at the interface: in this narrow cell it can travel through its periodic image, by a closed row of displaced atoms or by leaving a part of itself behind, which is no lone defect's route. Such forms, and the hops whose proposed paths do so, were set aside. For C in place of Si, with one Si vacancy, at the interface: its route along [-101] passes a form with an atom on another element's site, and such routes weren't sought systematically.", "r²SCAN": 0.78, "PBEsol": 0.72, "RPBE": 0.7}, {"member": "coincidence interface of Si-terminated CoSi2(111) with Ta-terminated WC-type TaN(0001)", "note": "For C in place of Si, with one Si vacancy, at the interface: at its highest point in either direction the two sides have sheared by 0.4 Å, which one defect couldn't do to a wide interface, so that barrier may depend on the cell's width. For C in place of Si, with one Si vacancy, at the interface: its route along [-101] passes a form with an atom on another element's site, and such routes weren't sought systematically.", "r²SCAN": 0.98, "PBEsol": 0.73, "RPBE": 0.67}, {"member": "coincidence interface of Si-terminated CoSi2(111) with β-Si3N4(0001)", "note": "For C in place of Si, with one Si vacancy, at the interface: in this narrow cell it can travel through its periodic image, by a closed row of displaced atoms or by leaving a part of itself behind, which is no lone defect's route. Such forms, and the hops whose proposed paths do so, were set aside. For C in place of Si, with one Si vacancy, at the interface: its route along [-101] passes a form with an atom on another element's site, and such routes weren't sought systematically. This cell is only 7.5 Å wide, so its energies depend on the coverage. ", "r²SCAN": 0.32, "PBEsol": 0.28, "RPBE": 0.26}], "agreement": {"margin": 0.05, "all methods": {"on_each_member's_sign": {"agree": 3, "disagree": 0}, "on_each_pair's_order": {"agree": 2, "disagree": 0, "too_close_to_tell": 1}}, "PBEsol against r²SCAN": {"on_each_member's_sign": {"agree": 3, "disagree": 0}, "on_each_pair's_order": {"agree": 2, "disagree": 0, "too_close_to_tell": 1}, "mean_difference": -0.117, "mean_absolute_difference_as_percent_of_the_mean_size": 16.8, "mean_absolute_difference_in_changes_between_members_as_percent_of_their_mean_size": 31.8}, "RPBE against r²SCAN": {"on_each_member's_sign": {"agree": 3, "disagree": 0}, "on_each_pair's_order": {"agree": 2, "disagree": 0, "too_close_to_tell": 1}, "mean_difference": -0.15, "mean_absolute_difference_as_percent_of_the_mean_size": 21.6, "mean_absolute_difference_in_changes_between_members_as_percent_of_their_mean_size": 37.9}}}, {"quantity": "activation energy of that mover's dilute flux in the easiest direction less the perfect crystal's, in eV (with the segregation energy counted)", "methods_and_checks": [{"for": ["coincidence interface of Si-terminated CoSi2(111) with Si-terminated 3C-SiC(111)", "coincidence interface of Si-terminated CoSi2(111) with Ta-terminated WC-type TaN(0001)"], "about": "r²SCAN forms and saddles in the DFT code, from a learned potential's search, with the other methods as single points on those structures, scaled to their own lattices. They're at 0 K, with one defect in a small periodic cell. Each migration barrier counts from the lowest state in its own cell, so an interface that binds the mover can have a higher one than the crystal and still carry more. A migration barrier leaves out the cost of forming the defect. Antisites weren't sought beside a guest, while one of the host's own defects stands for any small group that was found with that atom less or more. Guests weren't tried inside the liner or cap. This sort missed its lab check, of activation energies along wires' interfaces. Differences between liners or caps were off by 0.39 eV, or 128% of their measured size. Real liners and caps are often amorphous, and ours are crystals. The perfect crystal's energy, from which a segregation energy counts, is corrected to a cell of 324 sites, by r²SCAN's change there, in every method. "}, {"for": ["coincidence interface of Si-terminated CoSi2(111) with β-Si3N4(0001)"], "about": "r²SCAN forms and saddles in the DFT code, from a learned potential's search, with the other methods as single points on those structures, scaled to their own lattices. They're at 0 K, with one defect in a small periodic cell. Each migration barrier counts from the lowest state in its own cell, so an interface that binds the mover can have a higher one than the crystal and still carry more. A migration barrier leaves out the cost of forming the defect. Antisites weren't sought beside a guest, while one of the host's own defects stands for any small group that was found with that atom less or more. Guests weren't tried inside the liner or cap. This sort missed its lab check, of activation energies along wires' interfaces. Differences between liners or caps were off by 0.39 eV, or 128% of their measured size. Real liners and caps are often amorphous, and ours are crystals. "}], "members": [{"member": "coincidence interface of Si-terminated CoSi2(111) with Si-terminated 3C-SiC(111)", "note": "For C in place of Si, with one Si vacancy, at the interface: in this narrow cell it can travel through its periodic image, by a closed row of displaced atoms or by leaving a part of itself behind, which is no lone defect's route. Such forms, and the hops whose proposed paths do so, were set aside. For C in place of Si, with one Si vacancy, at the interface: its route along [-101] passes a form with an atom on another element's site, and such routes weren't sought systematically.", "r²SCAN": -0.94, "PBEsol": -0.81, "RPBE": -0.69}, {"member": "coincidence interface of Si-terminated CoSi2(111) with Ta-terminated WC-type TaN(0001)", "note": "For C in place of Si, with one Si vacancy, at the interface: at its highest point in either direction the two sides have sheared by 0.4 Å, which one defect couldn't do to a wide interface, so that barrier may depend on the cell's width. For C in place of Si, with one Si vacancy, at the interface: its route along [-101] passes a form with an atom on another element's site, and such routes weren't sought systematically.", "r²SCAN": -1.77, "PBEsol": -1.88, "RPBE": -1.64}, {"member": "coincidence interface of Si-terminated CoSi2(111) with β-Si3N4(0001)", "note": "For C in place of Si, with one Si vacancy, at the interface: in this narrow cell it can travel through its periodic image, by a closed row of displaced atoms or by leaving a part of itself behind, which is no lone defect's route. Such forms, and the hops whose proposed paths do so, were set aside. For C in place of Si, with one Si vacancy, at the interface: its route along [-101] passes a form with an atom on another element's site, and such routes weren't sought systematically. This cell is only 7.5 Å wide, so its energies depend on the coverage. ", "r²SCAN": -0.86, "PBEsol": -0.8, "RPBE": -0.73}], "agreement": {"margin": 0.05, "all methods": {"on_each_member's_sign": {"agree": 3, "disagree": 0}, "on_each_pair's_order": {"agree": 2, "disagree": 0, "too_close_to_tell": 1}}, "PBEsol against r²SCAN": {"on_each_member's_sign": {"agree": 3, "disagree": 0}, "on_each_pair's_order": {"agree": 2, "disagree": 0, "too_close_to_tell": 1}, "mean_difference": 0.0267, "mean_absolute_difference_as_percent_of_the_mean_size": 8.4, "mean_absolute_difference_in_changes_between_members_as_percent_of_their_mean_size": 26.4}, "RPBE against r²SCAN": {"on_each_member's_sign": {"agree": 3, "disagree": 0}, "on_each_pair's_order": {"agree": 2, "disagree": 0, "too_close_to_tell": 1}, "mean_difference": 0.17, "mean_absolute_difference_as_percent_of_the_mean_size": 14.3, "mean_absolute_difference_in_changes_between_members_as_percent_of_their_mean_size": 13.2}}}]}